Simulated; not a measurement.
{"formula": "LaMgGaGe2", "space_group": "P3m1", "property": "Bader charges", "method": {"name": "r²SCAN, with Bader's analysis of the density", "program": "our DFT code", "known_error": "In our tests on over 100 crystals, our DFT code's and VASP's mean charges of an element differed by 0.01 e in the median, and by about 0.3 e at most, in perchlorates, where our DFT code's match a calculation with all the electrons."}, "notes": ["Sites are numbered by element in the order of the structure's list, and are given only where an element's atoms differ by 0.05 e or more.", "A Bader charge is not an oxidation state: in a salt it's usually smaller, and in an alloy it also counts how the atoms share the space.", "Our own script averages the atoms' charges, and gives any maximum of the density on a bond between two like atoms of a non-metal or metalloid to those atoms.", "Electrons between the atoms, as in an electride, count as an atom's unless the density has a maximum there."], "caution": "The crystal's structure or ground state is in some doubt; see the notes after the results.", "values": {"mean_charges_e": {"La": 1.52, "Mg": 1.56, "Ga": 0.08, "Ge": -1.58}, "charges_of_unlike_sites_e": {"Ge1": -1.19, "Ge2": -1.97}, "mean_basin_volumes_Å3": {"La": 23.4, "Mg": 6.8, "Ga": 21.9, "Ge": 32.9}}, "structure": {"cell": {"a": 4.365, "c": 7.148}, "sites": [["La", "1a", 0, 0, 0], ["Mg", "1b", "1/3", "2/3", 0.3662], ["Ga", "1c", "2/3", "1/3", 0.6226], ["Ge", "1b", "1/3", "2/3", 0.7488], ["Ge", "1c", "2/3", "1/3", 0.2562]], "relaxed_in": "r²SCAN", "starting_structure": "a guess, made by putting other elements into a structure that a learned potential had relaxed, and scaling its cell"}, "ground_state": {"method": "r²SCAN", "program": "our DFT code", "energy_above_hull_meV_per_atom": 29, "magnetic_order": "none"}, "notes_on_the_results": {"notes": ["The remaining notes are on the crystal's structure and ground state.", "The ground state's bands, in r²SCAN, touch or overlap only slightly, and that functional can close a real gap."]}, "run_times": {"this_property": ["Our DFT code, r²SCAN single point with Bader charges (5 atoms, 847 k-points): 18 s on 4 vCPUs (AMD EPYC)."]}}